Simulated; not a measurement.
{"property": "wetting of a surface by a metal: the energies of its first pseudomorphic layers", "metal": "Cu", "substrate": "Ag(100)", "series": ["Whole layers on Ag(100), by the metal", "Whole layers of Cu, by the substrate"], "slab": "The slab was cut from the bulk crystal, and its lowest 2 atoms are held. Its cell has 9 atoms.", "method": "Plane-wave PAW DFT, with a dipole correction, a 17×17 k-mesh and 0.15 eV of Gaussian smearing, from which the energies are extrapolated to none. r²SCAN+rVV10 (cutoff 450 eV) chose the structures. PBEsol (420 eV), rev-vdW-DF2 (420 eV) and RPBE (420 eV) relaxed those again wherever they give a value, with no wider search. Each of these has its own lattice constant. In the DFT code each final energy had a search for lower electronic states with collinear spins, which doesn't try every magnetic order. There is no spin–orbit, zero-point or thermal term, and no vibrations were calculated. The free atom is in each method's lowest state, which needn't be the real atom's.", "search": "Each layer has one atom in the face's smallest cell. It was relaxed from each deep hollow of the best stack so far. Each method then relaxed the best again from a shifted start with no symmetry, while the other places may be saddles. The buried layer began as the first, with its atom and the substrate's top one swapped. The face's smallest cell allows nothing with a longer period, such as a slightly denser or looser layer, a dislocation, a ripple, or an alloy or antiferromagnetic order within a layer, any of which could lie lower. The clean face is unreconstructed too, which favours wetting where the real one reconstructs.", "definitions": "A layer's energy is the best stack's with it less the best without it, for each atom, over the unstrained bulk metal. If the first is negative, a whole layer is lower than large islands on this bare surface, so the metal wets it in equilibrium. If it's positive, this pseudomorphic layer alone doesn't wet.", "known_errors": "This method missed our own mark against measurements. In r²SCAN+rVV10 the first layer's sign gave the observed growth in 29 of 35 pairs, and wrongly said 'wets' in 1 and 'does not wet' in 5, while guessing that metals alone are wetted gets 29. Most of the latter misses are cobalt's. Real growth needn't be in equilibrium, and no nitride or carbide was among those pairs. On twelve of their own faces, metals' layers, which should be zero, were within 0.04 eV of it (about 1% of their cohesive energies). The smallest cell can hold a layer that isn't stable. Growing a stack layer by layer can miss a lower one. ", "layers'_energies_over_the_bulk_metal_eV": {"layer 1": {"r²SCAN+rVV10": 0.57, "PBEsol": 0.53, "rev-vdW-DF2": 0.47, "RPBE": 0.5}, "layer 2": {"r²SCAN+rVV10": 0.04, "PBEsol": 0.04, "rev-vdW-DF2": 0.04, "RPBE": 0.04}, "layer 3": {"r²SCAN+rVV10": 0.07, "PBEsol": 0.07, "rev-vdW-DF2": 0.07, "RPBE": 0.06}}, "agreement_on_the_sign": {"layer 1": "all 4 methods agree", "layer 2": "too close to tell, as a value is within 0.04 eV of zero", "layer 3": "all 4 methods agree"}, "first_layer's_change_of_the_surface_energy_J_per_m2": {"r²SCAN+rVV10": 1.1, "PBEsol": 1.03, "rev-vdW-DF2": 0.9, "RPBE": 0.9}, "first_layer's_binding_against_free_atoms_eV": {"r²SCAN+rVV10": 3.57, "PBEsol": 3.55, "rev-vdW-DF2": 3.13, "RPBE": 2.54}, "first_layer_buried_under_the_substrate's_top_layer_over_lying_on_it_eV": {"r²SCAN+rVV10": -0.33, "PBEsol": -0.33, "rev-vdW-DF2": -0.29, "RPBE": -0.31}, "free_atom's_unpaired_electrons": {"r²SCAN+rVV10": 1.0, "PBEsol": 1.0, "rev-vdW-DF2": 1.0, "RPBE": 1.0}, "bulk_metal_cohesive_energy_eV": {"r²SCAN+rVV10": 4.14, "PBEsol": 4.08, "rev-vdW-DF2": 3.6, "RPBE": 3.04}, "in_r²SCAN+rVV10": {"surface_cell_ang": [[2.883, 0.0], [0.0, 2.883]], "bulk_metal": "fcc, with a = 3.561 Å", "principal_strains_of_the_layers_percent": {"against its own fcc (100)": [14.5, 14.5], "against bcc (100) at the same volume per atom": [2.0, 2.0]}, "clean_slab": {"work_function_eV": 4.29}, "with 1 layer": {"neighbours_beneath_from_the_first_layer_up": ["4 Ag at 2.62 Å, and straight above Ag at a depth of 3.71 Å"], "bader_charges_from_the_first_layer_up_e": [0.06], "Hirshfeld_moments_from_the_first_layer_up_muB": [0.0], "top_layer's_d_band_centre_within_-10_to_8_eV_of_the_Fermi_level_eV": -2.12, "work_function_eV": 4.32, "atoms_ang": ["Ag 0.000 0.000 2.000", "Ag 1.441 1.441 4.038", "Ag 0.000 0.000 6.085", "Ag 1.441 1.441 8.131", "Ag 0.000 0.000 10.173", "Ag 1.441 1.441 12.213", "Ag 0.000 0.000 14.254", "Ag 1.441 1.441 16.297", "Ag 0.000 0.000 18.357", "Cu 1.441 1.441 20.010"]}, "with 2 layers": {"neighbours_beneath_from_the_first_layer_up": ["4 Ag at 2.69 Å, and straight above Ag at a depth of 3.80 Å", "4 Cu at 2.42 Å, and straight above Ag at a depth of 3.05 Å"], "bader_charges_from_the_first_layer_up_e": [0.04, 0.01], "Hirshfeld_moments_from_the_first_layer_up_muB": [0.0, 0.0], "top_layer's_d_band_centre_within_-10_to_8_eV_of_the_Fermi_level_eV": -2.25, "work_function_eV": 4.47, "atoms_ang": ["Ag 0.000 0.000 2.000", "Ag 1.441 1.441 4.038", "Ag 0.000 0.000 6.088", "Ag 1.441 1.441 8.137", "Ag 0.000 0.000 10.182", "Ag 1.441 1.441 12.226", "Ag 0.000 0.000 14.268", "Ag 1.441 1.441 16.311", "Ag -0.001 -0.001 18.353", "Cu 1.441 1.441 20.107", "Cu 2.882 2.882 21.408"]}, "with 3 layers": {"neighbours_beneath_from_the_first_layer_up": ["4 Ag at 2.66 Å, and straight above Ag at a depth of 3.76 Å", "4 Cu at 2.46 Å, and straight above Ag at a depth of 3.10 Å", "4 Cu at 2.42 Å and 1 Cu at 2.69 Å, and straight above Cu at a depth of 2.69 Å"], "bader_charges_from_the_first_layer_up_e": [0.06, -0.01, 0.0], "Hirshfeld_moments_from_the_first_layer_up_muB": [0.0, 0.0, 0.0], "top_layer's_d_band_centre_within_-10_to_8_eV_of_the_Fermi_level_eV": -2.35, "work_function_eV": 4.32, "atoms_ang": ["Ag 0.000 0.000 2.000", "Ag 1.441 1.441 4.038", "Ag 0.000 0.000 6.086", "Ag 1.441 1.441 8.132", "Ag 0.000 0.000 10.173", "Ag 1.441 1.441 12.214", "Ag 0.000 0.000 14.256", "Ag 1.441 1.441 16.299", "Ag 0.000 0.000 18.344", "Cu 1.441 1.441 20.058", "Cu 2.883 2.883 21.440", "Cu 4.324 4.324 22.750"]}, "with the buried layer": {"top_atoms_ang": ["Ag 0.000 0.000 14.247", "Ag 1.441 1.441 16.291", "Cu 0.000 0.000 18.026", "Ag 1.441 1.441 19.709"]}}, "run_times": ["r²SCAN+rVV10 relaxation of a bulk metal in the DFT code, 2 runs (1 atoms): 8 s each on 8 vCPUs (AMD EPYC).", "r²SCAN+rVV10 relaxation of a clean slab (9 atoms): 79 s on 16 vCPUs (AMD EPYC).", "r²SCAN+rVV10 relaxation of whole layers, with the search for lower states, in the DFT code, 4 runs (10 to 12 atoms): 106 to 152 s each on 8 vCPUs (AMD EPYC).", "r²SCAN+rVV10 relaxation of whole layers from a shifted start, with no symmetry, in the DFT code, 8 runs (10 to 12 atoms): 46 to 194 s each on 8 vCPUs (AMD EPYC, Intel Xeon).", "PBEsol relaxation of a bulk metal in the DFT code, 2 runs (1 atoms): 7 to 8 s each on 8 vCPUs (AMD EPYC).", "PBEsol relaxation of a clean slab (9 atoms): 8 s on 16 vCPUs (AMD EPYC).", "PBEsol relaxation of whole layers, with the search for lower states, in the DFT code, 4 runs (10 to 12 atoms): 62 to 87 s each on 8 vCPUs (AMD EPYC).", "PBEsol relaxation of whole layers from a shifted start, with no symmetry, in the DFT code, 4 runs (10 to 12 atoms): 36 to 64 s each on 8 vCPUs (AMD EPYC).", "rev-vdW-DF2 relaxation of a bulk metal in the DFT code, 2 runs (1 atoms): 6 to 8 s each on 8 vCPUs (AMD EPYC).", "rev-vdW-DF2 relaxation of a clean slab (9 atoms): 9 s on 16 vCPUs (AMD EPYC).", "rev-vdW-DF2 relaxation of whole layers, with the search for lower states, in the DFT code, 4 runs (10 to 12 atoms): 71 to 88 s each on 8 vCPUs (AMD EPYC).", "rev-vdW-DF2 relaxation of whole layers from a shifted start, with no symmetry, in the DFT code, 4 runs (10 to 12 atoms): 45 to 109 s each on 8 vCPUs (AMD EPYC).", "RPBE relaxation of a bulk metal in the DFT code, 2 runs (1 atoms): 6 to 8 s each on 8 vCPUs (AMD EPYC).", "RPBE relaxation of a clean slab (9 atoms): 9 s on 16 vCPUs (AMD EPYC).", "RPBE relaxation of whole layers, with the search for lower states, in the DFT code, 4 runs (10 to 12 atoms): 49 to 76 s each on 8 vCPUs (AMD EPYC).", "RPBE relaxation of whole layers from a shifted start, with no symmetry, in the DFT code, 4 runs (10 to 12 atoms): 53 to 84 s each on 8 vCPUs (AMD EPYC).", "r²SCAN+rVV10 single point of a clean slab, with the search for lower states, in the DFT code (9 atoms): 64 s on 16 vCPUs (AMD EPYC).", "r²SCAN+rVV10 states of a free atom in the DFT code (1 atoms): 31 s on 8 vCPUs (AMD EPYC).", "PBEsol single point of a clean slab, with the search for lower states, in the DFT code (9 atoms): 35 s on 16 vCPUs (AMD EPYC).", "PBEsol states of a free atom in the DFT code (1 atoms): 11 s on 8 vCPUs (AMD EPYC).", "rev-vdW-DF2 single point of a clean slab, with the search for lower states, in the DFT code (9 atoms): 39 s on 16 vCPUs (AMD EPYC).", "rev-vdW-DF2 states of a free atom in the DFT code (1 atoms): 23 s on 8 vCPUs (AMD EPYC).", "RPBE single point of a clean slab, with the search for lower states, in the DFT code (9 atoms): 39 s on 16 vCPUs (AMD EPYC).", "RPBE states of a free atom in the DFT code (1 atoms): 11 s on 8 vCPUs (AMD EPYC)."]}